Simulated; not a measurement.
{"material": "amorphous Ge₃₁As₈Se₆₁", "family": "chalcogenide glasses", "design": {"Ge": 31, "As": 8, "Sb": 0, "Si": 0, "Ga": 0, "chalcogens": {"Se": 100}}, "nominal_atomic_percent": {"Ge": 31, "As": 8, "Se": 61.0}, "method": "One small cell of this glass, which a learned potential quenched from the melt. r²SCAN-D3 in the DFT code relaxed the atoms without spin, in a cell whose volume the potential had set, and HSE06 was run on the result. A gap lies between a cell's highest filled and lowest empty levels at Γ. The gap without tail states leaves about four orbitals per hundred atoms out of each band. The formation energy is from the elements' crystals, with no correction. The quench is many orders of magnitude faster than any real melt's, and the glass has no hydrogen or pores, so a deposited film may be denser or lighter. This composition may crystallise or unmix when it is really melted. In tests r²SCAN-D3 lowered the potential's resting cells by 20 to 75 meV/atom, so the potential's structures are approximate.", "check_against_measurements": "None of these values has been checked against measurements.", "atoms_in_the_cell": {"As": 6, "Ge": 24, "Se": 47}, "shows_crystalline_order": false, "formation_energy_ev_per_atom": -0.147, "r2scan_gap_ev": 0.649, "r2scan_gap_without_tail_states_ev": 1.628, "hse06_gap_ev": 1.046, "hse06_gap_without_tail_states_ev": 2.102, "relaxation": {"converged": true, "steps": 12, "energy_change_ev": -2.642, "largest_force_left_ev_per_angstrom": 0.048}, "structure_from_the_learned_potential": {"cubic_cell_side_angstrom": 13.308, "positions_angstrom": {"As": [[6.012, 2.16, 10.92], [12.715, 8.217, 2.723], [10.269, 7.423, 12.451], [3.738, 3.811, 2.952], [10.635, 9.071, 9.406], [3.911, 1.679, 7.734]], "Ge": [[2.569, 3.535, 6.446], [4.004, 9.454, 11.564], [2.096, 0.637, 10.51], [8.311, 3.038, 3.472], [1.748, 6.655, 10.462], [4.661, 10.282, 1.72], [9.202, 12.764, 9.198], [9.279, 4.944, 6.581], [4.242, 8.018, 8.255], [8.516, 0.639, 5.535], [0.842, 5.697, 0.593], [4.537, 9.564, 5.563], [12.328, 5.663, 7.688], [10.362, 13.277, 2.773], [9.474, 8.202, 2.429], [13.109, 2.499, 12.713], [8.171, 10.51, 11.466], [6.505, 3.668, 0.477], [7.456, 10.779, 3.987], [8.537, 4.749, 10.137], [0.143, 13.233, 1.133], [0.039, 4.362, 4.252], [11.45, 2.24, 9.481], [3.339, 12.137, 0.591]], "Se": [[9.866, 3.015, 11.083], [8.081, 5.156, 4.487], [12.716, 6.31, 9.968], [3.597, 9.001, 3.482], [9.11, 7.189, 10.345], [9.473, 11.824, 4.918], [2.065, 0.253, 8.075], [1.317, 2.319, 4.804], [2.884, 9.691, 7.278], [11.514, 13.223, 8.924], [8.761, 3.33, 1.15], [0.253, 7.973, 0.458], [11.058, 6.479, 2.894], [4.377, 4.513, 5.133], [8.544, 12.924, 11.465], [7.448, 4.598, 8.061], [4.593, 8.383, 0.269], [10.736, 9.798, 11.747], [8.27, 7.635, 0.457], [8.654, 10.4, 8.801], [5.36, 5.233, 1.832], [11.652, 0.636, 13.011], [5.382, 1.673, 13.192], [10.281, 2.006, 4.456], [12.149, 4.429, 0.343], [4.304, 11.825, 11.661], [3.268, 5.929, 8.778], [5.631, 8.634, 10.062], [6.41, 4.59, 11.479], [11.329, 3.426, 7.336], [10.515, 6.969, 6.841], [3.769, 2.642, 9.999], [0.365, 2.738, 10.371], [6.92, 11.232, 1.731], [5.772, 7.748, 6.466], [7.88, 0.897, 7.819], [0.856, 5.838, 6.176], [11.057, 9.911, 2.133], [5.752, 11.588, 5.444], [1.785, 9.015, 10.823], [1.103, 11.208, 0.364], [2.481, 5.241, 12.267], [1.639, 1.781, 0.744], [7.901, 8.462, 4.197], [1.898, 5.538, 2.816], [12.732, 13.021, 3.357], [6.743, 1.368, 4.117]]}}, "structure_relaxed_by_dft": {"cubic_cell_side_angstrom": 13.308, "positions_angstrom": {"As": [[6.062, 2.15, 10.857], [12.516, 8.47, 2.677], [10.311, 7.6, 12.307], [3.249, 3.336, 3.543], [11.041, 9.284, 9.253], [3.77, 1.276, 7.663]], "Ge": [[2.405, 3.408, 6.946], [4.152, 9.329, 11.698], [2.042, 0.523, 10.6], [8.177, 3.298, 3.477], [1.865, 6.617, 10.4], [4.492, 10.205, 1.745], [9.332, 12.876, 8.967], [9.112, 4.48, 6.714], [4.499, 7.989, 8.367], [8.486, 0.76, 5.392], [0.796, 5.71, 0.682], [4.652, 9.46, 5.672], [12.409, 5.712, 7.554], [10.314, 0.13, 2.626], [9.291, 8.29, 2.159], [13.004, 2.541, 12.855], [8.308, 10.385, 10.97], [6.369, 3.527, 0.574], [7.396, 10.827, 3.935], [8.391, 5.053, 10.333], [0.086, 13.225, 1.131], [13.239, 4.483, 4.287], [11.602, 2.347, 9.415], [3.336, 12.239, 0.782]], "Se": [[9.809, 2.903, 10.8], [7.908, 5.27, 4.644], [12.857, 6.464, 9.826], [3.619, 8.959, 3.632], [9.586, 7.348, 9.969], [9.437, 11.966, 4.718], [1.786, 0.016, 8.225], [1.297, 2.392, 4.912], [3.122, 9.699, 7.477], [11.632, 0.054, 8.677], [8.678, 3.332, 1.158], [0.359, 8.03, 0.565], [10.899, 6.666, 2.818], [4.169, 4.407, 5.391], [8.389, 12.875, 11.099], [7.167, 4.822, 8.315], [4.548, 8.201, 0.41], [10.972, 9.91, 11.609], [8.167, 7.876, 0.1], [9.013, 10.507, 8.439], [5.372, 4.709, 2.22], [11.558, 0.669, 13.054], [5.561, 1.419, 13.099], [10.19, 2.177, 4.408], [12.05, 4.509, 0.422], [4.383, 11.665, 11.899], [3.473, 5.889, 8.837], [5.867, 8.617, 10.199], [6.168, 4.48, 11.617], [12.196, 3.325, 7.367], [10.374, 6.698, 6.882], [3.786, 2.375, 9.883], [0.389, 2.774, 10.562], [6.758, 11.306, 1.756], [5.927, 7.626, 6.53], [7.86, 0.932, 7.652], [0.765, 6.16, 5.956], [10.847, 10.055, 1.817], [5.903, 11.475, 5.651], [1.964, 8.956, 10.784], [1.097, 11.267, 0.376], [2.445, 5.275, 12.321], [1.578, 1.801, 0.781], [7.96, 8.545, 4.12], [1.89, 5.437, 2.843], [12.612, 13.002, 3.329], [6.669, 1.517, 4.097]]}}, "run_times": ["a learned potential's quench at 0.5 K/ps in LAMMPS, 4 melts to a run, 4 runs (400 atoms): 6,482 to 6,546 s each on 4 vCPUs (AMD EPYC).", "a learned potential's quench of 6 small cells in LAMMPS (80 atoms): 233 s on 4 vCPUs (AMD EPYC).", "r²SCAN-D3 relaxation, 6 runs (77 to 83 atoms): 171 to 330 s each on 16 vCPUs (AMD EPYC).", "r²SCAN-D3 single point, 6 runs (77 to 83 atoms): 14 to 18 s each on 16 vCPUs (AMD EPYC, Intel Xeon).", "HSE06 single point, 6 runs (77 to 83 atoms): 31 to 49 s each on 16 vCPUs (AMD EPYC, Intel Xeon)."]}